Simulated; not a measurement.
{"formula": "Pd3Ga", "space_group": "P4/mbm", "property": "orbital make-up of the electronic states", "method": {"name": "r²SCAN, with Löwdin's projections of the states", "program": "our DFT code", "known_error": "In our tests on 61 crystals, our DFT code and VASP agreed within 0.05 eV on a centre and 1 point on a share nine times in ten, but another choice of orbitals often changes a share by 10 to 60% of itself, and typically moves a centre by 0.1 eV, or by 0.3 for an early metal's d and 0.7 for a metal's p."}, "notes": ["Our DFT code projects the states on free atoms' orbitals, made orthogonal by Löwdin's method, and our own script averages over energy, so counts and shares are approximate.", "A shell's centre is the mean energy of the middle 80% of its filled states, over all its element's atoms, and its marks are the means around their 10% and 90% points. Its count includes its share of the bonds, so a formally empty shell has one too.", "Energies are from the Fermi level, and states are counted down to −12 eV, or −17 for Ga 4s and Ga 4p. A shell may have gaps between its marks, so its centre is a mean and needn't be a level. Weight in a distant band can pull a mark far out, and the centre too.", "Densities of states are of both spins, and are converged to about 5%, except beside narrow peaks and in dips. Those at the Fermi level are averaged over about 0.1 eV, so beside a steep edge they take in its tail.", "The rest of the states lies in shells that aren't named, such as most elements' outer s, or in no orbital, as between the atoms. Most metals' empty p shells aren't projected on, so their neighbours' counts and shares take in part of that weight."], "structure": {"cell": {"a": 5.371, "c": 4.096}, "sites": [["Pd", "2a", 0, 0, 0], ["Pd", "4h", 0.1918, 0.6918, 0.5], ["Ga", "2d", 0, 0.5, 0]], "relaxed_in": "r²SCAN", "starting_structure": "a guess, made by putting other elements into another crystal's structure, and relaxing or resizing it with learned potentials"}, "values": {"filled_shells": {"Pd 4d": {"electrons_per_atom": 9.3, "centre_eV": -2.7, "lower_mark_eV": -4.6, "upper_mark_eV": -0.8}, "Ga 4s": {"electrons_per_atom": 1.2, "centre_eV": -6.86, "lower_mark_eV": -8.5, "upper_mark_eV": -1.2}, "Ga 4p": {"electrons_per_atom": 1.9, "centre_eV": -3.85, "lower_mark_eV": -5.7, "upper_mark_eV": -1.3}}, "states_at_the_fermi_level_per_eV_per_atom": 0.45, "mean_states_per_eV_per_atom_in_ranges_from_the_fermi_level": {"−1.5 to 0 eV": 1.08, "−0.3 to 0 eV": 0.68, "0 to 0.3 eV": 0.38, "0 to 1.5 eV": 0.27}, "shares_at_the_fermi_level_percent": {"Pd 4d": 64, "Ga 4p": 10, "Ga 4s": 8, "the rest": 18}, "states_at_the_fermi_level_per_eV_per_atom_of_its_element": {"Pd 4d": 0.39, "Ga 4s": 0.14, "Ga 4p": 0.18}}, "ground_state": {"method": "r²SCAN", "program": "our DFT code", "energy_above_hull_meV_per_atom": 14, "magnetic_order": "none"}, "notes_on_the_results": {"notes": ["Within 1.5 eV of the Fermi level the density of states, per eV and atom and averaged over about 0.1 eV, is highest (1.62) at −1.10 eV. Within 1.5 eV of the Fermi level it is lowest (0.15) at +1.05 eV."]}, "run_times": {"this_property": ["Our DFT code, r²SCAN single point with density of states (8 atoms, 441 k-points, 2,304-point k-mesh for the density of states): 41 s on 4 vCPUs (AMD EPYC)."]}}